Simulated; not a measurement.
{"material": "P2₁/c Mg₃P₂O₈(011) on Pnma GeS(001)", "family": "junctions of semiconductors and insulators", "design": {"substrate": "GeS", "film": "Mg3P2O8", "fit": 1}, "method": "One abrupt interface between two stoichiometric slabs in vacuum, at 0 K, with the film strained to the substrate. Indices are on the axes of each space group's standard setting. Each crystal was relaxed beforehand in r²SCAN+rVV10 in VASP. The learned potential PET-MAD ranked its faces and endings, and with D3 chose the arrangement, and but for magnetic metals and some other magnets set the film's thinning and inner displacements and each slab's far face, which DFT holds as they are. r²SCAN+rVV10 in our DFT code (PAW, 480 eV, dipole correction) relaxed up to 6 Å on each side of the interface, and the same atoms of each slab alone, for up to three pairs of endings. The values are those of the pair with the highest work of separation less the cost of its two cuts, which is the potential's less what the bare slabs gain in DFT. Band edges are those of the unstrained bulk crystals in HSE06, plus any spin–orbit shift from r²SCAN in VASP, lined up by the atoms' potentials in each slab's middle, and followed to the interface along any field there.", "check_against_measurements": {"summary": "The valence offsets were compared with published measurements on 103 pairs, whatever face was measured, and the conduction offsets on 40, many of them derived from measured gaps. They were 0.91 and 0.93 eV off (root mean square). Half of the valence offsets were within 0.38 eV, but 19 missed by over 1 eV, and the worst by 3.9 eV. Sorted afterwards, those with a face that is said to be made neutral by a partly filled plane, or with a warning of a field, did no better than predicting no change, and those with a gap of over 6 eV were about 1.2 eV off. The work and the dipole are unchecked. About a fifth of the library was added after this comparison: most of its magnets, ordered alloys and semimetals, every crystal of over 24 atoms, and those with Pr, Nd or a noble gas.", "properties": {"valence offset": {"bar": "missed, with a mean error in a change of 0.92 eV, against a bar of 0.35 and 1.76 for predicting no change", "least_change_taken_as_resolved": "0.95 eV"}, "conduction offset": {"bar": "missed, with a mean error in a change of 0.70 eV, against a bar of 0.35 and 1.42 for predicting no change", "least_change_taken_as_resolved": "0.95 eV"}}}, "warnings": ["Only those faces of Mg₃P₂O₈ that have small cells were tried, so it may have one of lower energy.", "Nothing tests how far the two crystals would react in time, or whether this interface could be grown. Other faces, endings or oxygen contents can give very different values."], "substrate": {"formula": "GeS", "space_group": "Pnma", "lattice_lengths_A": [10.519, 3.602, 4.409], "face": "(001)", "cells_in_the_ending": 1, "outer_planes_before_relaxing": "Ge, S₂ at 1.6 Å, Ge at 2.2 Å", "on_the_relaxed_bare_face": "each element's outermost atom lies at a depth of 0.0 Å for Ge and 1.2 Å for S", "hse06_gap_eV": 1.69, "r2scan_rvv10_gap_without_spin_orbit_coupling_eV": 1.3, "spin_orbit_coupling_included": true, "bare_ionisation_energy_eV": 5.12, "bare_electron_affinity_eV": 3.43}, "film": {"formula": "Mg3P2O8", "space_group": "P2_1/c", "lattice_lengths_A": [5.07, 8.137, 8.786], "face": "(011)", "cells_in_the_ending": 1, "outer_planes_before_relaxing": "O, MgO at 1.0 Å, P at 1.3 Å, O₂ at 1.8 Å", "on_the_relaxed_bare_face": "each element's outermost atom lies at a depth of 0.0 Å for O, 0.9 Å for Mg and 1.2 Å for P", "note": "The lattice lengths are the unstrained crystal's, and the bare levels the strained film's.", "hse06_gap_eV": 7.24, "r2scan_rvv10_gap_without_spin_orbit_coupling_eV": 5.93, "spin_orbit_coupling_included": false, "bare_ionisation_energy_eV": 9.19, "bare_electron_affinity_eV": 1.95}, "fit": "2 cells of Mg₃P₂O₈(011) on 3 of GeS(001), with [100] along [100], in 113.7 Å² and 328 atoms; the film is strained by +4.6% and −3.3% in the plane and −1.2% along its normal", "values": {"valence_offset_eV": -3.99, "conduction_offset_eV": 1.56, "work_of_separation_J_per_m2": 0.2, "shortest_distance_across_A": 2.79, "interface_dipole_eV": 0.08, "alignment": "straddling (type I), with the lower conduction edge in GeS and the higher valence edge in GeS"}, "standard_errors": {}, "definitions": {"valence_offset_eV": "The film's valence edge less the substrate's.", "conduction_offset_eV": "The film's conduction edge less the substrate's.", "work_of_separation_J_per_m2": "The energy to part the interface into two relaxed slabs, with the film still strained.", "shortest_distance_across_A": "The shortest distance between an atom of the substrate and one of the film.", "interface_dipole_eV": "How far joining raises the film's levels against the substrate's, from where a common vacuum level puts them."}, "search": ["the learned potential PET-MAD, with D3's dispersion, relaxed 32 placings, and has a work of separation of 0.21 J/m² for this one", "GeS ends, before relaxing and in one cell of its face, in Ge, S₂ at 1.6 Å, Ge at 2.2 Å", "Mg₃P₂O₈ ends, before relaxing and in one cell of its face, in O, MgO at 1.0 Å, P at 1.3 Å, O₂ at 1.8 Å"], "other_endings": [], "bonding": "shortest distance across 2.79 Å (Mg–Ge, the film's atom first); contacts within 1.17 times their covalent radii and 0.7 Å of both atoms' shortest: Mg–Ge 0.9 per nm² at 2.79 Å", "structure": {"cell_A": [[0.0, 10.519, 0.0], [-10.806, 0.0, 0.0], [0.0, 0.0, 60.48]], "symbols": "Ge S S Ge Ge S S Ge Ge S S Ge Ge S S Ge Ge S S Ge Ge S S Ge Ge S S Ge Ge S S Ge Ge S S Ge Ge S S Ge Ge S S Ge Ge S S Ge Ge S S Ge Ge S S Ge Ge S S Ge Ge S S Ge Ge S S Ge Ge S S Ge Ge S S Ge Ge S S Ge Ge S S Ge Ge S S Ge Ge S S Ge Ge S S Ge Ge S S Ge Ge S S Ge Ge S S Ge Ge S S Ge Ge S S Ge Ge S S Ge O Mg O P O O Mg O O O O P Mg Mg P O O O O Mg O O O P O Mg Mg O P O O O Mg O O O O P Mg Mg P O O O O Mg O O O P O Mg Mg O P O O O Mg O O O O P Mg Mg P O O O O Mg O O O P O Mg Mg O P O O O Mg O O O O P Mg Mg P O O O O Mg O O P O Mg O O Mg O P O O Mg O O O O P Mg Mg P O O O O Mg O O O P O Mg Mg O P O O O Mg O O O O P Mg Mg P O O O O Mg O O O P O Mg Mg O P O O O Mg O O O O P Mg Mg P O O O O Mg O O O P O Mg Mg O P O O O Mg O O O O P Mg Mg P O O O O Mg O O P O Mg O", "substrate_atoms": 120, "positions_from_the_learned_potential_A": [[-4.5, 0.47, 6.84], [-6.3, 1.48, 8.11], [-4.5, 8.92, 8.12], [-6.31, 3.92, 8.6], [-6.3, 9.25, 9.72], [-4.5, 3.63, 10.17], [-6.3, 6.89, 10.3], [-4.5, 1.26, 10.9], [-4.5, 6.58, 11.89], [-6.3, 1.61, 12.49], [-4.5, 8.92, 12.6], [-6.3, 3.96, 13.15], [-6.3, 9.22, 14.19], [-4.5, 3.66, 14.74], [-6.3, 6.85, 14.8], [-4.5, 1.3, 15.35], [-4.5, 6.56, 16.4], [-6.3, 1.59, 16.95], [-4.5, 8.92, 17.01], [-6.3, 3.96, 17.56], [-6.3, 9.22, 18.6], [-4.5, 3.66, 19.15], [-6.3, 6.85, 19.21], [-4.5, 1.3, 19.76], [-4.5, 6.56, 20.81], [-6.3, 1.59, 21.36], [-4.5, 8.92, 21.42], [-6.3, 3.96, 21.97], [-6.3, 9.22, 23.01], [-4.5, 3.65, 23.56], [-6.31, 6.87, 23.64], [-4.51, 1.3, 24.29], [-4.52, 6.53, 25.25], [-6.3, 1.63, 25.87], [-4.52, 8.88, 25.98], [-6.29, 4.01, 26.45], [-6.32, 9.16, 27.57], [-4.51, 3.69, 28.03], [-6.33, 6.74, 28.01], [-4.49, 5.79, 29.28], [-0.89, 0.47, 6.84], [-2.69, 1.48, 8.11], [-0.9, 8.92, 8.12], [-2.7, 3.92, 8.6], [-2.7, 9.25, 9.72], [-0.9, 3.63, 10.17], [-2.7, 6.89, 10.3], [-0.89, 1.26, 10.9], [-0.9, 6.58, 11.89], [-2.69, 1.61, 12.49], [-0.9, 8.92, 12.6], [-2.7, 3.96, 13.15], [-2.7, 9.22, 14.19], [-0.9, 3.66, 14.74], [-2.7, 6.85, 14.8], [-0.9, 1.3, 15.35], [-0.9, 6.56, 16.4], [-2.7, 1.59, 16.95], [-0.9, 8.92, 17.01], [-2.7, 3.96, 17.56], [-2.7, 9.22, 18.6], [-0.9, 3.66, 19.15], [-2.7, 6.85, 19.21], [-0.9, 1.3, 19.76], [-0.9, 6.56, 20.81], [-2.7, 1.59, 21.36], [-0.9, 8.92, 21.42], [-2.7, 3.96, 21.97], [-2.7, 9.22, 23.01], [-0.9, 3.66, 23.56], [-2.71, 6.87, 23.67], [-0.9, 1.31, 24.29], [-0.89, 6.53, 25.24], [-2.7, 1.6, 25.88], [-0.89, 8.89, 25.97], [-2.74, 3.98, 26.4], [-2.7, 9.11, 27.61], [-0.87, 3.68, 27.98], [-2.71, 6.69, 27.84], [-0.94, 5.72, 29.13], [-8.1, 0.47, 6.84], [-9.9, 1.48, 8.11], [-8.1, 8.92, 8.12], [-9.91, 3.92, 8.6], [-9.9, 9.25, 9.72], [-8.11, 3.63, 10.17], [-9.9, 6.89, 10.3], [-8.1, 1.26, 10.9], [-8.1, 6.58, 11.89], [-9.9, 1.61, 12.49], [-8.1, 8.92, 12.6], [-9.91, 3.96, 13.15], [-9.91, 9.22, 14.19], [-8.1, 3.66, 14.74], [-9.91, 6.85, 14.8], [-8.1, 1.3, 15.35], [-8.1, 6.56, 16.4], [-9.91, 1.59, 16.95], [-8.1, 8.92, 17.01], [-9.91, 3.96, 17.56], [-9.91, 9.22, 18.6], [-8.1, 3.66, 19.15], [-9.91, 6.85, 19.21], [-8.1, 1.3, 19.76], [-8.1, 6.56, 20.81], [-9.91, 1.59, 21.36], [-8.1, 8.92, 21.42], [-9.91, 3.96, 21.97], [-9.91, 9.22, 23.01], [-8.1, 3.66, 23.55], [-9.9, 6.87, 23.64], [-8.1, 1.31, 24.28], [-8.1, 6.53, 25.23], [-9.9, 1.63, 25.87], [-8.11, 8.89, 25.96], [-9.87, 4.02, 26.4], [-9.91, 9.17, 27.55], [-8.11, 3.68, 28.04], [-9.9, 6.73, 28.02], [-8.1, 5.75, 29.33], [-0.37, 10.32, 53.64], [-0.91, 6.72, 52.74], [-8.85, 9.78, 52.71], [-10.35, 9.78, 52.47], [-10.75, 8.32, 52.09], [-2.61, 7.0, 51.92], [-7.55, 10.26, 51.47], [-10.72, 0.26, 51.31], [-8.16, 6.9, 50.93], [-5.89, 0.87, 50.88], [-6.36, 8.71, 50.94], [-2.66, 7.06, 50.4], [-10.14, 7.24, 50.35], [-4.77, 9.82, 50.19], [-6.78, 7.32, 50.41], [-3.05, 0.4, 49.86], [-3.64, 8.17, 49.91], [-1.32, 7.53, 49.75], [-9.4, 8.9, 49.26], [-2.07, 9.32, 49.07], [-6.77, 7.38, 48.87], [-9.44, 0.87, 48.58], [-5.23, 9.98, 48.26], [-9.82, 9.96, 48.21], [-0.54, 9.93, 48.0], [-8.48, 7.68, 47.81], [-5.8, 6.49, 47.42], [-2.94, 9.47, 47.22], [-4.47, 9.47, 47.0], [-9.12, 9.43, 46.92], [-4.87, 8.05, 46.6], [-7.48, 6.75, 46.39], [-1.43, 10.13, 46.21], [-4.85, 0.03, 45.96], [-2.26, 6.64, 45.5], [-10.73, 0.77, 45.36], [-0.55, 8.53, 45.37], [-7.54, 6.75, 44.85], [-4.23, 6.93, 44.88], [-9.63, 9.56, 44.88], [-0.92, 7.12, 44.9], [-7.91, 0.07, 44.4], [-8.54, 7.84, 44.39], [-6.2, 7.23, 44.25], [-3.61, 8.57, 43.79], [-7.03, 9.0, 43.54], [-0.98, 7.12, 43.37], [-3.59, 0.55, 43.15], [-10.14, 9.7, 42.84], [-4.0, 9.65, 42.75], [-5.51, 9.66, 42.53], [-2.66, 7.38, 42.33], [-10.77, 0.94, 41.97], [-7.92, 9.18, 41.77], [-9.44, 9.18, 41.55], [-3.29, 9.14, 41.47], [-9.84, 7.76, 41.15], [-1.65, 6.46, 40.93], [-6.41, 9.84, 40.76], [-9.83, 10.26, 40.51], [-7.24, 6.35, 40.05], [-4.9, 0.48, 39.91], [-5.53, 8.24, 39.91], [-1.71, 6.46, 39.4], [-9.21, 6.64, 39.43], [-3.8, 9.27, 39.43], [-5.89, 6.83, 39.45], [-2.08, 10.3, 38.94], [-2.71, 7.54, 38.94], [-0.37, 6.93, 38.8], [-8.59, 8.28, 38.34], [-1.2, 8.7, 38.09], [-5.96, 6.83, 37.92], [-8.56, 0.26, 37.7], [-4.31, 9.41, 37.38], [-8.97, 9.36, 37.3], [-10.49, 9.37, 37.08], [-7.64, 7.09, 36.88], [-4.96, 0.63, 36.51], [-2.09, 8.91, 36.29], [-3.61, 8.88, 36.1], [-8.21, 8.86, 36.04], [-3.98, 7.44, 35.72], [-6.66, 0.92, 35.44], [-0.55, 9.53, 35.25], [-4.05, 9.92, 35.03], [-1.31, 0.78, 34.53], [-9.8, 0.16, 34.37], [-10.37, 7.94, 34.46], [-6.66, 1.0, 33.9], [-3.3, 1.06, 33.96], [-8.66, 9.02, 34.12], [-10.76, 6.53, 33.93], [-7.07, 10.13, 33.35], [-7.54, 7.46, 33.42], [-5.27, 6.68, 33.37], [-2.73, 8.06, 32.96], [-5.87, 8.59, 32.84], [-10.8, 6.58, 32.42], [-2.72, 0.0, 32.17], [-3.09, 9.05, 31.8], [-4.6, 9.02, 31.53], [-1.68, 6.82, 31.54], [-2.26, 8.52, 30.62], [-0.37, 5.06, 53.64], [-0.91, 1.46, 52.74], [-8.85, 4.52, 52.71], [-10.35, 4.52, 52.47], [-10.75, 3.06, 52.09], [-2.61, 1.74, 51.92], [-7.55, 5.0, 51.47], [-10.72, 5.52, 51.31], [-8.16, 1.65, 50.93], [-5.89, 6.13, 50.88], [-6.36, 3.45, 50.94], [-2.66, 1.8, 50.4], [-10.14, 1.98, 50.35], [-4.77, 4.56, 50.19], [-6.78, 2.06, 50.41], [-3.05, 5.66, 49.86], [-3.64, 2.91, 49.91], [-1.32, 2.27, 49.75], [-9.4, 3.65, 49.26], [-2.07, 4.06, 49.07], [-6.77, 2.12, 48.87], [-9.44, 6.13, 48.58], [-5.23, 4.72, 48.26], [-9.82, 4.7, 48.21], [-0.54, 4.68, 48.0], [-8.48, 2.42, 47.81], [-5.8, 1.23, 47.42], [-2.94, 4.21, 47.22], [-4.47, 4.21, 47.0], [-9.12, 4.17, 46.92], [-4.87, 2.79, 46.6], [-7.48, 1.49, 46.39], [-1.43, 4.87, 46.21], [-4.85, 5.29, 45.96], [-2.26, 1.38, 45.5], [-10.73, 6.03, 45.36], [-0.55, 3.28, 45.37], [-7.54, 1.49, 44.85], [-4.23, 1.67, 44.88], [-9.63, 4.3, 44.88], [-0.92, 1.86, 44.9], [-7.91, 5.33, 44.4], [-8.54, 2.58, 44.39], [-6.2, 1.97, 44.25], [-3.61, 3.32, 43.79], [-7.03, 3.74, 43.54], [-0.98, 1.86, 43.37], [-3.59, 5.81, 43.15], [-10.14, 4.44, 42.84], [-4.0, 4.39, 42.75], [-5.51, 4.4, 42.53], [-2.66, 2.12, 42.33], [-10.77, 6.2, 41.97], [-7.92, 3.92, 41.77], [-9.44, 3.92, 41.55], [-3.29, 3.88, 41.47], [-9.84, 2.5, 41.15], [-1.65, 1.2, 40.93], [-6.41, 4.58, 40.76], [-9.83, 5.0, 40.51], [-7.24, 1.09, 40.05], [-4.9, 5.74, 39.91], [-5.53, 2.98, 39.91], [-1.71, 1.2, 39.4], [-9.21, 1.38, 39.43], [-3.8, 4.01, 39.43], [-5.89, 1.57, 39.45], [-2.08, 5.04, 38.94], [-2.71, 2.28, 38.94], [-0.37, 1.68, 38.8], [-8.59, 3.02, 38.34], [-1.2, 3.45, 38.09], [-5.96, 1.57, 37.92], [-8.56, 5.52, 37.7], [-4.31, 4.15, 37.38], [-8.97, 4.1, 37.3], [-10.49, 4.11, 37.08], [-7.64, 1.83, 36.88], [-4.96, 5.89, 36.51], [-2.09, 3.65, 36.29], [-3.61, 3.62, 36.1], [-8.21, 3.59, 36.04], [-3.99, 2.18, 35.72], [-6.66, 6.21, 35.43], [-0.56, 4.27, 35.25], [-4.06, 4.65, 35.03], [-1.3, 6.06, 34.57], [-9.79, 5.42, 34.43], [-10.4, 2.67, 34.4], [-6.66, 6.27, 33.89], [-3.29, 6.36, 33.97], [-8.67, 3.77, 34.12], [-10.78, 1.26, 33.87], [-7.08, 4.88, 33.37], [-7.54, 2.19, 33.44], [-5.27, 1.41, 33.39], [-2.73, 2.77, 32.99], [-5.87, 3.33, 32.93], [-0.04, 1.31, 32.36], [-2.69, 5.25, 32.27], [-3.1, 3.8, 31.88], [-4.61, 3.8, 31.63], [-1.74, 1.6, 31.53], [-2.31, 3.29, 30.66]], "relaxed_positions_A": [[-4.5, 0.47, 6.84], [-6.3, 1.48, 8.11], [-4.5, 8.92, 8.12], [-6.31, 3.92, 8.6], [-6.3, 9.25, 9.72], [-4.5, 3.63, 10.17], [-6.3, 6.89, 10.3], [-4.5, 1.26, 10.9], [-4.5, 6.58, 11.89], [-6.3, 1.61, 12.49], [-4.5, 8.92, 12.6], [-6.3, 3.96, 13.15], [-6.3, 9.22, 14.19], [-4.5, 3.66, 14.74], [-6.3, 6.85, 14.8], [-4.5, 1.3, 15.35], [-4.5, 6.56, 16.4], [-6.3, 1.59, 16.95], [-4.5, 8.92, 17.01], [-6.3, 3.96, 17.56], [-6.3, 9.22, 18.6], [-4.5, 3.66, 19.15], [-6.3, 6.85, 19.21], [-4.5, 1.3, 19.76], [-4.5, 6.56, 20.81], [-6.3, 1.59, 21.36], [-4.5, 8.92, 21.42], [-6.3, 3.96, 21.97], [-6.3, 9.22, 23.01], [-4.5, 3.66, 23.56], [-6.31, 6.86, 23.63], [-4.51, 1.31, 24.27], [-4.52, 6.52, 25.23], [-6.3, 1.64, 25.87], [-4.52, 8.92, 25.9], [-6.29, 4.02, 26.42], [-6.31, 9.17, 27.49], [-4.5, 3.69, 28.02], [-6.31, 6.72, 27.9], [-4.45, 5.82, 29.19], [-0.89, 0.47, 6.84], [-2.69, 1.48, 8.11], [-0.9, 8.92, 8.12], [-2.7, 3.92, 8.6], [-2.7, 9.25, 9.72], [-0.9, 3.63, 10.17], [-2.7, 6.89, 10.3], [-0.89, 1.26, 10.9], [-0.9, 6.58, 11.89], [-2.69, 1.61, 12.49], [-0.9, 8.92, 12.6], [-2.7, 3.96, 13.15], [-2.7, 9.22, 14.19], [-0.9, 3.66, 14.74], [-2.7, 6.85, 14.8], [-0.9, 1.3, 15.35], [-0.9, 6.56, 16.4], [-2.7, 1.59, 16.95], [-0.9, 8.92, 17.01], [-2.7, 3.96, 17.56], [-2.7, 9.22, 18.6], [-0.9, 3.66, 19.15], [-2.7, 6.85, 19.21], [-0.9, 1.3, 19.76], [-0.9, 6.56, 20.81], [-2.7, 1.59, 21.36], [-0.9, 8.92, 21.42], [-2.7, 3.96, 21.97], [-2.7, 9.22, 23.01], [-0.9, 3.66, 23.56], [-2.7, 6.86, 23.66], [-0.9, 1.32, 24.27], [-0.89, 6.52, 25.21], [-2.7, 1.61, 25.87], [-0.89, 8.93, 25.89], [-2.73, 3.98, 26.38], [-2.7, 9.13, 27.52], [-0.86, 3.7, 27.96], [-2.71, 6.69, 27.7], [-0.95, 5.78, 29.03], [-8.1, 0.47, 6.84], [-9.9, 1.48, 8.11], [-8.1, 8.92, 8.12], [-9.91, 3.92, 8.6], [-9.9, 9.25, 9.72], [-8.11, 3.63, 10.17], [-9.9, 6.89, 10.3], [-8.1, 1.26, 10.9], [-8.1, 6.58, 11.89], [-9.9, 1.61, 12.49], [-8.1, 8.92, 12.6], [-9.91, 3.96, 13.15], [-9.91, 9.22, 14.19], [-8.1, 3.66, 14.74], [-9.91, 6.85, 14.8], [-8.1, 1.3, 15.35], [-8.1, 6.56, 16.4], [-9.91, 1.59, 16.95], [-8.1, 8.92, 17.01], [-9.91, 3.96, 17.56], [-9.91, 9.22, 18.6], [-8.1, 3.66, 19.15], [-9.91, 6.85, 19.21], [-8.1, 1.3, 19.76], [-8.1, 6.56, 20.81], [-9.91, 1.59, 21.36], [-8.1, 8.92, 21.42], [-9.91, 3.96, 21.97], [-9.91, 9.22, 23.01], [-8.1, 3.67, 23.56], [-9.9, 6.86, 23.63], [-8.1, 1.32, 24.27], [-8.1, 6.51, 25.21], [-9.9, 1.64, 25.86], [-8.11, 8.92, 25.9], [-9.87, 4.02, 26.37], [-9.91, 9.18, 27.47], [-8.1, 3.69, 28.02], [-9.9, 6.72, 27.89], [-8.1, 5.78, 29.23], [-0.37, 10.31, 53.64], [-0.91, 6.71, 52.74], [-8.85, 9.77, 52.71], [-10.36, 9.76, 52.47], [-10.75, 8.3, 52.09], [-2.61, 6.99, 51.92], [-7.56, 10.25, 51.47], [-10.72, 0.25, 51.31], [-8.17, 6.89, 50.93], [-5.89, 0.86, 50.88], [-6.36, 8.7, 50.94], [-2.67, 7.05, 50.41], [-10.15, 7.23, 50.35], [-4.77, 9.8, 50.19], [-6.78, 7.3, 50.41], [-3.06, 0.38, 49.86], [-3.64, 8.16, 49.91], [-1.33, 7.52, 49.75], [-9.4, 8.89, 49.27], [-2.07, 9.31, 49.07], [-6.78, 7.37, 48.87], [-9.44, 0.85, 48.58], [-5.23, 9.96, 48.26], [-9.83, 9.94, 48.21], [-0.55, 9.92, 48.01], [-8.48, 7.67, 47.81], [-5.8, 6.47, 47.43], [-2.95, 9.45, 47.22], [-4.47, 9.46, 47.01], [-9.13, 9.42, 46.92], [-4.88, 8.04, 46.61], [-7.48, 6.73, 46.39], [-1.44, 10.12, 46.21], [-4.86, 0.01, 45.96], [-2.27, 6.63, 45.5], [-10.74, 0.76, 45.36], [-0.56, 8.52, 45.37], [-7.55, 6.74, 44.85], [-4.24, 6.92, 44.88], [-9.64, 9.55, 44.88], [-0.92, 7.1, 44.9], [-7.91, 0.06, 44.4], [-8.54, 7.82, 44.39], [-6.21, 7.21, 44.25], [-3.62, 8.56, 43.79], [-7.04, 8.98, 43.54], [-0.99, 7.11, 43.37], [-3.59, 0.54, 43.16], [-10.14, 9.68, 42.84], [-4.0, 9.64, 42.75], [-5.52, 9.65, 42.54], [-2.67, 7.36, 42.33], [-10.78, 0.92, 41.97], [-7.93, 9.16, 41.77], [-9.45, 9.17, 41.55], [-3.3, 9.12, 41.47], [-9.85, 7.75, 41.15], [-1.65, 6.44, 40.94], [-6.41, 9.83, 40.76], [-9.83, 10.24, 40.51], [-7.24, 6.33, 40.05], [-4.91, 0.47, 39.91], [-5.53, 8.23, 39.92], [-1.72, 6.44, 39.4], [-9.21, 6.63, 39.43], [-3.81, 9.26, 39.43], [-5.9, 6.81, 39.45], [-2.08, 10.29, 38.94], [-2.71, 7.53, 38.94], [-0.38, 6.92, 38.8], [-8.59, 8.27, 38.34], [-1.2, 8.69, 38.09], [-5.96, 6.82, 37.92], [-8.57, 0.25, 37.7], [-4.31, 9.39, 37.39], [-8.98, 9.35, 37.3], [-10.5, 9.36, 37.08], [-7.65, 7.07, 36.88], [-4.96, 0.63, 36.5], [-2.09, 8.91, 36.29], [-3.62, 8.87, 36.1], [-8.21, 8.85, 36.05], [-4.0, 7.44, 35.72], [-6.67, 0.93, 35.43], [-0.56, 9.52, 35.24], [-4.06, 9.92, 35.03], [-1.32, 0.78, 34.54], [-9.81, 0.15, 34.38], [-10.37, 7.93, 34.48], [-6.67, 1.0, 33.89], [-3.3, 1.06, 33.95], [-8.67, 9.02, 34.12], [-10.77, 6.52, 33.94], [-7.08, 10.12, 33.35], [-7.55, 7.45, 33.41], [-5.28, 6.67, 33.36], [-2.7, 8.06, 32.97], [-5.89, 8.58, 32.82], [-10.81, 6.58, 32.43], [-2.71, 0.0, 32.18], [-3.08, 9.05, 31.81], [-4.58, 9.02, 31.55], [-1.68, 6.81, 31.51], [-2.25, 8.52, 30.63], [-0.37, 5.05, 53.64], [-0.91, 1.45, 52.74], [-8.85, 4.51, 52.71], [-10.36, 4.5, 52.47], [-10.75, 3.04, 52.09], [-2.61, 1.73, 51.92], [-7.56, 4.99, 51.47], [-10.72, 5.51, 51.31], [-8.17, 1.63, 50.93], [-5.89, 6.12, 50.88], [-6.36, 3.44, 50.94], [-2.67, 1.79, 50.41], [-10.15, 1.97, 50.35], [-4.77, 4.55, 50.19], [-6.78, 2.04, 50.41], [-3.06, 5.64, 49.86], [-3.64, 2.9, 49.91], [-1.33, 2.26, 49.75], [-9.4, 3.63, 49.27], [-2.07, 4.05, 49.07], [-6.78, 2.11, 48.87], [-9.44, 6.11, 48.58], [-5.23, 4.7, 48.26], [-9.83, 4.68, 48.21], [-0.55, 4.66, 48.01], [-8.48, 2.41, 47.81], [-5.8, 1.21, 47.43], [-2.95, 4.19, 47.22], [-4.47, 4.2, 47.01], [-9.13, 4.16, 46.92], [-4.88, 2.78, 46.61], [-7.48, 1.48, 46.39], [-1.44, 4.86, 46.21], [-4.86, 5.27, 45.96], [-2.27, 1.37, 45.5], [-10.74, 6.02, 45.36], [-0.56, 3.26, 45.37], [-7.55, 1.48, 44.85], [-4.24, 1.66, 44.88], [-9.64, 4.29, 44.88], [-0.92, 1.85, 44.9], [-7.91, 5.32, 44.4], [-8.54, 2.56, 44.39], [-6.21, 1.95, 44.25], [-3.62, 3.3, 43.79], [-7.04, 3.72, 43.54], [-0.99, 1.85, 43.37], [-3.59, 5.8, 43.16], [-10.14, 4.42, 42.84], [-4.0, 4.38, 42.75], [-5.52, 4.39, 42.54], [-2.67, 2.1, 42.33], [-10.78, 6.18, 41.97], [-7.93, 3.9, 41.77], [-9.45, 3.91, 41.55], [-3.3, 3.86, 41.47], [-9.85, 2.49, 41.15], [-1.65, 1.18, 40.94], [-6.41, 4.57, 40.76], [-9.83, 4.98, 40.51], [-7.24, 1.07, 40.05], [-4.91, 5.72, 39.91], [-5.53, 2.97, 39.92], [-1.72, 1.19, 39.4], [-9.21, 1.37, 39.43], [-3.81, 4.0, 39.43], [-5.9, 1.55, 39.45], [-2.08, 5.03, 38.94], [-2.71, 2.27, 38.94], [-0.38, 1.66, 38.8], [-8.59, 3.01, 38.34], [-1.2, 3.43, 38.09], [-5.96, 1.56, 37.92], [-8.57, 5.5, 37.7], [-4.31, 4.13, 37.39], [-8.98, 4.09, 37.3], [-10.5, 4.1, 37.08], [-7.65, 1.81, 36.88], [-4.96, 5.89, 36.5], [-2.1, 3.63, 36.29], [-3.62, 3.61, 36.1], [-8.22, 3.58, 36.04], [-4.01, 2.18, 35.72], [-6.66, 6.2, 35.42], [-0.57, 4.25, 35.24], [-4.06, 4.66, 35.04], [-1.31, 6.06, 34.59], [-9.8, 5.41, 34.43], [-10.4, 2.66, 34.42], [-6.66, 6.27, 33.88], [-3.29, 6.35, 33.96], [-8.68, 3.76, 34.12], [-10.79, 1.25, 33.88], [-7.09, 4.87, 33.36], [-7.56, 2.18, 33.43], [-5.28, 1.41, 33.37], [-2.72, 2.78, 33.0], [-5.91, 3.32, 32.86], [-0.05, 1.31, 32.37], [-2.68, 5.26, 32.28], [-3.09, 3.81, 31.88], [-4.6, 3.82, 31.64], [-1.74, 1.6, 31.52], [-2.3, 3.3, 30.67]], "largest_force_eV_per_A": 0.076}, "run_times": ["structure search with the learned potential PET-MAD and D3 (328 atoms): 1,152 s on 16 vCPUs (Intel Xeon).", "r²SCAN+rVV10 potentials and edges of a bulk crystal in our DFT code, 2 runs (8 to 26 atoms): 6 to 7 s each on 16 vCPUs (AMD EPYC, Intel Xeon).", "HSE06 band edges of a bulk crystal in our DFT code, 2 runs (8 to 26 atoms): 6 to 28 s each on 16 vCPUs (AMD EPYC, Intel Xeon).", "r²SCAN+rVV10 relaxation of a slab in our DFT code, 3 runs (120 to 328 atoms): 134 to 1,049 s each on 16 vCPUs (AMD EPYC).", "r²SCAN+rVV10 single point of a slab in our DFT code, 3 runs (120 to 328 atoms): 43 to 358 s each on 16 vCPUs (AMD EPYC)."]}